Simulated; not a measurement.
{"formula": "Ra4CaS5", "space_group": "R-3m", "property": "Bader charges", "method": {"name": "r²SCAN+rVV10, with Bader's analysis of the density", "program": "our DFT code", "known_error": "In our tests on over 100 crystals, our DFT code's and VASP's mean charges of an element differed by 0.01 e in the median, and by about 0.3 e at most, in perchlorates, where our DFT code's match a calculation with all the electrons."}, "notes": ["A Bader charge is not an oxidation state: in a salt it's usually smaller, and in an alloy it also counts how the atoms share the space.", "Our own script averages the atoms' charges, and gives any maximum of the density on a bond between two like atoms of a non-metal or metalloid to those atoms.", "The values leave out spin–orbit coupling.", "The remaining notes are on the crystal's structure and ground state.", "Nearly all the compounds of Ra from which the hull is built are copies of like elements' compounds, so a missing competing phase is likelier than usual.", "The gap in r²SCAN+rVV10 is typically 20 to 30% too narrow, by our tests."], "values": {"mean_charges_e": {"Ra": 1.48, "Ca": 1.55, "S": -1.5}, "mean_basin_volumes_Å3": {"Ra": 31.7, "Ca": 15.0, "S": 37.5}}, "structure": {"cell": {"a": 4.517, "c": 55.854}, "sites": [["Ra", "6c", 0, 0, 0.2017], ["Ra", "6c", 0, 0, 0.3949], ["Ca", "3a", 0, 0, 0], ["S", "3b", 0, 0, 0.5], ["S", "6c", 0, 0, 0.0966], ["S", "6c", 0, 0, 0.3068]], "relaxed_in": "r²SCAN+rVV10", "starting_structure": "a guess, made by putting other elements into another crystal's structure, with its cell estimated from like compounds, by learned potentials and a fit to DFT's volumes"}, "ground_state": {"method": "r²SCAN+rVV10", "program": "our DFT code", "energy_above_hull_meV_per_atom": 51, "magnetic_order": "none"}, "run_times": {"this_property": ["Our DFT code, r²SCAN+rVV10 single point with Bader charges (10 atoms, 128 k-points): 45 s on 4 vCPUs (Intel Xeon)."]}}